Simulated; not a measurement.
{"formula": "Ca4Pt3Au", "space_group": "Pmm2", "property": "Bader charges", "method": {"name": "r²SCAN, with Bader's analysis of the density", "program": "our DFT code", "known_error": "In our tests on over 100 crystals, our DFT code's and VASP's mean charges of an element differed by 0.01 e in the median, and by about 0.3 e at most, in perchlorates, where our DFT code's match a calculation with all the electrons."}, "notes": ["A Bader charge is not an oxidation state: in a salt it's usually smaller, and in an alloy it also counts how the atoms share the space.", "Our own script averages the atoms' charges, and gives any maximum of the density on a bond between two like atoms of a non-metal or metalloid to those atoms.", "Electrons between the atoms, as in an electride, count as an atom's unless the density has a maximum there.", "The values leave out spin–orbit coupling."], "values": {"mean_charges_e": {"Ca": 1.39, "Pt": -1.47, "Au": -1.17}, "mean_basin_volumes_Å3": {"Ca": 13.9, "Pt": 32.9, "Au": 32.3}}, "structure": {"cell": {"a": 3.945, "b": 4.398, "c": 10.749}, "sites": [["Ca", "1a", 0, 0, 0], ["Ca", "1b", 0, 0.5, 0.2944], ["Ca", "1c", 0.5, 0, 0.5062], ["Ca", "1d", 0.5, 0.5, 0.7771], ["Pt", "1a", 0, 0, 0.7246], ["Pt", "1b", 0, 0.5, 0.5668], ["Pt", "1c", 0.5, 0, 0.2232], ["Au", "1d", 0.5, 0.5, 0.0656]], "relaxed_in": "r²SCAN", "starting_structure": "a guess, made by putting other elements into a known structure and scaling its cell"}, "ground_state": {"method": "r²SCAN", "program": "our DFT code", "energy_above_hull_meV_per_atom": 10, "magnetic_order": "none"}, "run_times": {"this_property": ["Our DFT code, r²SCAN single point with Bader charges (8 atoms, 504 k-points): 79 s on 4 vCPUs (Intel Xeon)."]}}